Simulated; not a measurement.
{"material": "Fm-3m GeTe(100) on Fm-3m PbS(100)", "family": "junctions of semiconductors and insulators", "design": {"substrate": "PbS", "film": "GeTe Fm-3m", "fit": 1}, "method": "One abrupt interface between two stoichiometric slabs in vacuum, at 0 K, with the film strained to the substrate. Indices are on the axes of each space group's standard setting. Each crystal was relaxed beforehand in r²SCAN+rVV10 in VASP. The learned potential PET-MAD ranked its faces and endings, and with D3 chose the arrangement, and but for magnetic metals and some other magnets set the film's thinning and inner displacements and each slab's far face, which DFT holds as they are. r²SCAN+rVV10 in our DFT code (PAW, 480 eV, dipole correction) relaxed up to 6 Å on each side of the interface, and the same atoms of each slab alone, for up to three pairs of endings. The values are those of the pair with the highest work of separation less the cost of its two cuts, which is the potential's less what the bare slabs gain in DFT. Band edges are those of the unstrained bulk crystals in HSE06, plus any spin–orbit shift, lined up by the atoms' potentials in each slab's middle, and followed to the interface along any field there. The spin–orbit shifts of PbS and GeTe are HSE06's own, on that build. They're how far the whole zone's edges move, against the mean potential, when the coupling is turned on.", "check_against_measurements": {"summary": "The valence offsets were compared with published measurements on 103 pairs, whatever face was measured, and the conduction offsets on 40, many of them derived from measured gaps. They were 0.91 and 0.93 eV off (root mean square). Half of the valence offsets were within 0.38 eV, but 19 missed by over 1 eV, and the worst by 3.9 eV. Sorted afterwards, those with a face that is said to be made neutral by a partly filled plane, or with a warning of a field, did no better than predicting no change, and those with a gap of over 6 eV were about 1.2 eV off. The work and the dipole are unchecked. About a fifth of the library was added after this comparison: most of its magnets, ordered alloys and semimetals, every crystal of over 24 atoms, and those with Pr, Nd or a noble gas.", "properties": {"valence offset": {"bar": "missed, with a mean error in a change of 0.92 eV, against a bar of 0.35 and 1.76 for predicting no change", "least_change_taken_as_resolved": "0.95 eV"}, "conduction offset": {"bar": "missed, with a mean error in a change of 0.70 eV, against a bar of 0.35 and 1.42 for predicting no change", "least_change_taken_as_resolved": "0.95 eV"}}}, "known_limit": "Our DFT code often warns that a k-mesh, which is shifted off Γ, lacks the crystal's symmetry. For 107 bulk crystals with that warning, the HSE06 gaps were within 0.1 eV of VASP's. Its effect on the slabs is untested.", "warnings": ["Nothing tests how far the two crystals would react in time, or whether this interface could be grown. Other faces, endings or oxygen contents can give very different values."], "caution": "Some of these results are doubtful; see the notes after them.", "substrate": {"formula": "PbS", "space_group": "Fm-3m", "lattice_lengths_A": [5.944, 5.944, 5.944], "face": "(100)", "cells_in_the_ending": 1, "outer_planes_before_relaxing": "PbS, PbS at 3.0 Å", "on_the_relaxed_bare_face": "each element's outermost atom lies at a depth of 0.0 Å for Pb and 0.0 Å for S", "hse06_gap_eV": 0.3, "r2scan_rvv10_gap_without_spin_orbit_coupling_eV": 0.59, "spin_orbit_coupling_included": true, "bare_ionisation_energy_eV": 4.4, "bare_electron_affinity_eV": 4.1}, "film": {"formula": "GeTe", "space_group": "Fm-3m", "lattice_lengths_A": [5.945, 5.945, 5.945], "face": "(100)", "cells_in_the_ending": 1, "outer_planes_before_relaxing": "GeTe, GeTe at 3.0 Å", "on_the_relaxed_bare_face": "each element's outermost atom lies at a depth of 0.0 Å for Te and 0.2 Å for Ge", "note": "The lattice lengths are the unstrained crystal's, and the bare levels the strained film's.", "hse06_gap_eV": 0.26, "r2scan_rvv10_gap_without_spin_orbit_coupling_eV": 0.12, "spin_orbit_coupling_included": true, "bare_ionisation_energy_eV": 4.26, "bare_electron_affinity_eV": 4.0}, "fit": "1 cell of GeTe(100) on 1 of PbS(100), with [01-1] along [011], in 17.7 Å² and 32 atoms; the film is strained by +0.0% and +0.0% in the plane and +0.2% along its normal", "values": {"valence_offset_eV": null, "conduction_offset_eV": null, "work_of_separation_J_per_m2": 0.59, "shortest_distance_across_A": 2.71, "interface_dipole_eV": null, "alignment": null}, "standard_errors": {"valence_offset_eV": null, "conduction_offset_eV": null, "interface_dipole_eV": null}, "definitions": {"valence_offset_eV": "The film's valence edge less the substrate's.", "conduction_offset_eV": "The film's conduction edge less the substrate's.", "work_of_separation_J_per_m2": "The energy to part the interface into two relaxed slabs, with the film still strained.", "shortest_distance_across_A": "The shortest distance between an atom of the substrate and one of the film.", "interface_dipole_eV": "How far joining raises the film's levels against the substrate's, from where a common vacuum level puts them.", "standard_errors": "Rough allowances for tied endings, a field in a slab, charge in r²SCAN's bands or a semimetal's gap on the k-mesh. They aren't statistical, and leave out the method's own error."}, "search": ["the learned potential PET-MAD, with D3's dispersion, relaxed 32 placings, and has a work of separation of 0.56 J/m² for this one", "PbS ends, before relaxing and in one cell of its face, in PbS, PbS at 3.0 Å", "GeTe ends, before relaxing and in one cell of its face, in GeTe, GeTe at 3.0 Å"], "other_endings": [], "bonding": "shortest distance across 2.71 Å (Ge–S, the film's atom first); contacts within 1.17 times their covalent radii and 0.7 Å of both atoms' shortest: Te–Pb 5.7 per nm² at 3.08 Å", "structure": {"cell_A": [[4.203, 0.0, 0.0], [0.0, 4.203, 0.0], [0.0, 0.0, 60.48]], "symbols": "Pb S Pb S Pb S Pb S Pb S Pb S Pb S Pb S Ge Te Ge Te Ge Te Ge Te Ge Te Ge Te Ge Te Ge Te", "substrate_atoms": 16, "positions_from_the_learned_potential_A": [[2.11, 2.1, 7.9], [0.01, 0.01, 7.94], [0.0, 4.2, 10.72], [2.11, 2.1, 10.67], [2.1, 2.1, 13.83], [0.0, 0.0, 13.83], [0.0, 0.0, 16.8], [2.1, 2.1, 16.8], [2.1, 2.1, 19.77], [0.0, 0.0, 19.77], [0.0, 0.0, 22.74], [2.1, 2.1, 22.74], [2.08, 2.1, 25.73], [4.2, 4.2, 25.69], [4.18, 0.01, 28.65], [2.07, 2.06, 28.78], [4.16, 0.05, 52.41], [2.05, 1.86, 52.58], [2.05, 2.08, 49.74], [4.15, 3.99, 49.63], [4.15, 4.09, 46.6], [2.05, 1.98, 46.6], [2.05, 1.98, 43.62], [4.15, 4.09, 43.62], [4.15, 4.09, 40.64], [2.05, 1.98, 40.64], [2.05, 1.98, 37.67], [4.15, 4.09, 37.67], [4.16, 0.01, 34.73], [2.06, 1.88, 34.65], [2.06, 2.11, 31.61], [4.16, 3.98, 31.79]], "relaxed_positions_A": [[2.11, 2.1, 7.9], [0.01, 0.01, 7.94], [0.0, 4.2, 10.72], [2.11, 2.1, 10.67], [2.1, 2.1, 13.83], [0.0, 0.0, 13.83], [0.0, 0.0, 16.8], [2.1, 2.1, 16.8], [2.1, 2.1, 19.77], [0.0, 0.0, 19.77], [0.0, 0.0, 22.74], [2.1, 2.1, 22.74], [2.09, 2.1, 25.7], [4.2, 4.2, 25.64], [4.19, 0.02, 28.64], [2.08, 2.07, 28.81], [4.18, 0.08, 52.3], [2.07, 1.89, 52.48], [2.07, 2.11, 49.64], [4.17, 4.02, 49.53], [4.17, 4.11, 46.5], [2.07, 2.01, 46.5], [2.07, 2.01, 43.52], [4.17, 4.11, 43.52], [4.17, 4.11, 40.54], [2.07, 2.01, 40.54], [2.07, 2.01, 37.56], [4.17, 4.11, 37.56], [4.17, 0.07, 34.66], [2.07, 2.04, 34.6], [2.08, 2.15, 31.52], [4.18, 4.12, 31.72]], "largest_force_eV_per_A": 0.065}, "notes_on_the_results": {"warnings": ["Spin–orbit coupling may close or invert PbS's gap, so its edges may be out by a few tenths of an eV.", "Spin–orbit coupling may close or invert GeTe's gap, so its edges may be out by a few tenths of an eV.", "The comparison with measurements had no search of the whole zone, and took every spin–orbit shift from r²SCAN, so it doesn't test how the edges of PbS and GeTe are found here."], "why_null": "Values of valence_offset_eV, conduction_offset_eV, interface_dipole_eV and alignment that aren't known to be sound are left out."}, "run_times": ["structure search with the learned potential PET-MAD and D3 (32 atoms): 57 s on 16 vCPUs (AMD EPYC).", "r²SCAN+rVV10 potentials and edges of a bulk crystal in our DFT code, 2 runs (2 atoms): 3 to 5 s each on 16 vCPUs (AMD EPYC).", "HSE06 band edges of a bulk crystal in our DFT code, 2 runs (2 atoms): 5 to 8 s each on 16 vCPUs (AMD EPYC).", "r²SCAN+rVV10 relaxation of a slab in our DFT code, 3 runs (16 to 32 atoms): 15 to 125 s each on 16 vCPUs (AMD EPYC).", "r²SCAN+rVV10 single point of a slab in our DFT code, 3 runs (16 to 32 atoms): 8 to 37 s each on 16 vCPUs (AMD EPYC).", "HSE06 band edges of PbS, at listed points and over the zone, in our DFT code (2 atoms): 9 s on 16 vCPUs (AMD EPYC).", "HSE06 band edges of PbS over the zone, without and with spin–orbit coupling, each started from r²SCAN, in our DFT code (2 atoms): 54 s on 16 vCPUs (Intel Xeon).", "HSE06 band edges of GeTe, at listed points and over the zone, in our DFT code (2 atoms): 10 s on 16 vCPUs (AMD EPYC).", "HSE06 band edges of GeTe over the zone, without and with spin–orbit coupling, each started from r²SCAN, in our DFT code (2 atoms): 27 s on 16 vCPUs (Intel Xeon)."]}